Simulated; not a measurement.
{"formula": "CsAs2Se4", "space_group": "P-1", "property": "orbital make-up of the electronic states", "method": {"name": "r²SCAN+rVV10, with Löwdin's projections of the states", "program": "our DFT code", "known_error": "In our tests on 61 crystals, our DFT code and VASP agreed within 0.05 eV on a centre and 1 point on a share nine times in ten, but another choice of orbitals often changes a share by 10 to 60% of itself, and typically moves a centre by 0.1 eV, or by 0.3 for an early metal's d and 0.7 for a metal's p."}, "notes": ["Our DFT code projects the states on free atoms' orbitals, made orthogonal by Löwdin's method, and our own script averages over energy, so counts and shares are approximate.", "A shell's centre is the mean energy of the middle 80% of its filled states, over all its element's atoms, and its marks are the means around their 10% and 90% points. Its count includes its share of the bonds, so a formally empty shell has one too.", "Energies are from the valence-band top, and states are counted down to −17 eV. A shell may have gaps between its marks, so its centre is a mean and needn't be a level. Weight in a distant band can pull a mark far out, and the centre too.", "The shares of the highest filled and the lowest empty state are means over any states that are degenerate with them. Those within 0.3 eV can differ, since a flatter band nearby can outweigh that state.", "The rest of the states lies in shells that aren't named, such as most elements' outer s, or in no orbital, as between the atoms. Most metals' empty p shells aren't projected on, so their neighbours' counts and shares take in part of that weight.", "The empty d shell of Cs isn't projected on, so the other atoms' shares take in part of that weight.", "These states are calculated without spin–orbit coupling, which would split Cs 5p and Se 4p.", "The remaining notes are on the crystal's structure and ground state.", "The gap in r²SCAN+rVV10 is typically 20 to 30% too narrow, by our tests."], "values": {"filled_shells": {"Cs 5p": {"electrons_per_atom": 6.0, "centre_eV": -8.16, "lower_mark_eV": -8.6, "upper_mark_eV": -7.7}, "As 4s": {"electrons_per_atom": 1.9, "centre_eV": -10.26, "lower_mark_eV": -14.5, "upper_mark_eV": -2.9}, "As 4p": {"electrons_per_atom": 2.8, "centre_eV": null, "lower_mark_eV": null, "upper_mark_eV": -1.6}, "Se 4p": {"electrons_per_atom": 4.4, "centre_eV": -2.37, "lower_mark_eV": -6.0, "upper_mark_eV": -0.5}}, "shares_within_0.3_eV_of_the_valence_band_top_percent": {"Se 4p": 85, "As 4s": 6, "As 4p": 6, "the rest": 3}, "shares_within_0.3_eV_of_the_conduction_band_bottom_percent": {"Se 4p": 52, "As 4p": 32, "As 4s": 3, "the rest": 13}, "shares_of_the_highest_filled_state_percent": {"Se 4p": 83, "As 4p": 8, "As 4s": 6, "the rest": 3}, "shares_of_the_lowest_empty_state_percent": {"Se 4p": 53, "As 4p": 30, "As 4s": 5, "the rest": 12}}, "structure": {"cell": {"a": 6.628, "b": 6.544, "c": 9.739, "alpha": 88.89, "beta": 99.5, "gamma": 104.27}, "sites": [["Cs", "2i", 0.1666, 0.3277, 0.4334], ["As", "2i", 0.1843, 0.3552, 0.9515], ["As", "2i", 0.4011, 0.9002, 0.1728], ["Se", "2i", 0.0673, 0.8183, 0.2555], ["Se", "2i", 0.1581, 0.707, 0.9046], ["Se", "2i", 0.4154, 0.9103, 0.5918], ["Se", "2i", 0.479, 0.4178, 0.7894]], "relaxed_in": "r²SCAN+rVV10", "starting_structure": "a guess, made by putting other elements into another crystal's structure, and relaxing or resizing it with learned potentials"}, "ground_state": {"method": "r²SCAN+rVV10", "program": "our DFT code", "energy_above_hull_meV_per_atom": 6, "magnetic_order": "none"}, "notes_on_the_results": {"notes": ["Part of As 4p lies far down, among the s bands, which pull its lower mark down to −10.5 eV, and can pull its centre too, which comes out at −3.97 eV, so neither is given as a value.", "The highest energy at which Cs 5p holds most of the states is −7.71 eV, and the next band begins 2.35 eV above that."]}, "run_times": {"this_property": ["Our DFT code, r²SCAN+rVV10 single point with density of states (14 atoms, 48 k-points, 486-point k-mesh for the density of states): 1.8 min on 16 vCPUs (Intel Xeon)."]}}